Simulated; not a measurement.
{"material": "P4₂/nmc Nb₄O₅(101) on P-3m1 SrMg₂As₂(10-11)", "family": "metals on semiconductors and insulators", "design": {"substrate": "SrMg2As2", "film": "Nb4O5", "fit": 1}, "method": "One abrupt interface between two stoichiometric slabs in vacuum, at 0 K, with the film strained to the substrate. Indices are on the axes of each space group's standard setting. Each crystal was relaxed beforehand in r²SCAN+rVV10 in VASP. The learned potential PET-MAD ranked its faces and endings, and with D3 chose the arrangement, and but for magnetic metals and some other magnets set the film's thinning and inner displacements and each slab's far face, which DFT holds as they are. r²SCAN+rVV10 in our DFT code (PAW, 480 eV, dipole correction) relaxed up to 6 Å on each side of the interface, and the same atoms of each slab alone, for up to three pairs of endings. The values are those of the pair with the highest work of separation less the cost of its two cuts, which is the potential's less what the bare slabs gain in DFT. Band edges are those of the unstrained bulk crystals in HSE06, plus any spin–orbit shift from r²SCAN in VASP, lined up by the atoms' potentials in each slab's middle, and followed to the interface along any field there.", "check_against_measurements": {"summary": "The barriers were compared with published measurements on 249 pairs, whatever face was measured and with a pair's two barriers related by its measured gap, and were 0.45 eV off for electrons and 0.53 for holes (root mean square), with the largest misses on wide gaps. Their differences between two substrates under one metal beat predicting none, though for electrons only narrowly without the gaps of over 5 eV, but those between two metals on one substrate didn't: they were 0.44 eV off against 0.38, though 70% of those measured at 0.2 eV or more had the right sign. The works were compared with those of 62 pairs, mostly from liquid drops on ceramics or glass and then raised by 28% (the median by which the solid metals' calculated surface energies exceed their liquids' measured surface tensions), and were 0.76 J/m² too high on average, most of all on nitrides, SiC and diamond, and their differences were worse than predicting none (1.04 against 0.54 J/m²). The dipole is unchecked. Where two metals' barriers were calculated to differ by 0.65 eV or more, the measured difference was typically a third of that, so a ranking of metals is the calculation's, and may not hold in real contacts. The 25 electron barriers that were calculated at 0.6 eV or less, with 1.5 eV or more for holes, were 0.5 eV too low on average. About a fifth of the library was added after this comparison: most of its magnets, ordered alloys and semimetals, every crystal of over 24 atoms, and those with Pr, Nd or a noble gas. Eleven electron barriers with those metals, seven of them Cr's, were then 0.77 eV off, or 0.43 without Cr on BN, which was 2.2 eV too low. Three more were stopped unfinished.", "properties": {"electron barrier": {"bar": "missed, with an error in a change of substrate of 0.63 eV, against a bar of 0.40 and 1.31 for predicting no change", "least_change_taken_as_resolved": "0.65 eV"}, "hole barrier": {"bar": "missed, with an error in a change of substrate of 0.80 eV, against a bar of 0.40 and 1.71 for predicting no change", "least_change_taken_as_resolved": "0.8 eV"}}, "failed": {"a barrier's change between two metals on one substrate": "an error of 0.44 eV, against a bar of 0.40 and 0.38 for predicting no change", "work of separation": "an error in a change of 1.04 J/m², against a bar of 0.45 and 0.54 for predicting no change"}}, "known_limit": "Against measurements of liquid metals on crystals with a gap, this method's works of separation did worse than predicting no change. They are those of ideal, clean faces, and can be many times the measured ones, above all on diamond, SiC and nitrides.", "warnings": ["Nothing tests how far the two crystals would react in time, or whether this interface could be grown. Other faces, endings or oxygen contents can give very different values."], "caution": "Some of these results are doubtful; see the notes after them.", "substrate": {"formula": "SrMg2As2", "space_group": "P-3m1", "lattice_lengths_A": [4.402, 4.402, 7.389], "face": "(10-11)", "cells_in_the_ending": 1, "outer_planes_before_relaxing": "Mg, SrAs at 0.9 Å, As at 1.2 Å, Mg at 2.0 Å", "on_the_relaxed_bare_face": "each element's outermost atom lies at a depth of 0.0 Å for Mg, 0.4 Å for As and 0.7 Å for Sr", "hse06_gap_eV": 1.86, "r2scan_rvv10_gap_without_spin_orbit_coupling_eV": 1.7, "spin_orbit_coupling_included": true, "bare_ionisation_energy_eV": 4.02, "bare_electron_affinity_eV": 2.16}, "film": {"formula": "Nb4O5", "space_group": "P4_2/nmc", "lattice_lengths_A": [6.645, 6.645, 4.8], "face": "(101)", "cells_in_the_ending": 1, "outer_planes_before_relaxing": "Nb, O₄ at 0.8 Å, Nb₂ at 1.1 Å, Nb at 1.6 Å (the cut goes through a plane of Nb₂, and leaves it partly filled, with Nb)", "on_the_relaxed_bare_face": "each element's outermost atom lies at a depth of 0.0 Å for Nb and 0.4 Å for O", "note": "The lattice lengths are the unstrained crystal's, and the bare levels the strained film's.", "bare_work_function_eV": 3.32}, "fit": "2 cells of Nb₄O₅(101) on 3 of SrMg₂As₂(10-11), with [11-1] along [1-10-1], in 109.8 Å² and 198 atoms; the film is strained by +1.4% and −0.6% in the plane and −0.2% along its normal", "values": {"electron_barrier_eV": 0.73, "hole_barrier_eV": 1.13, "work_of_separation_J_per_m2": 1.66, "shortest_distance_across_A": 1.97, "interface_dipole_eV": 0.43}, "standard_errors": {}, "definitions": {"electron_barrier_eV": "The substrate's conduction edge less the Fermi level.", "hole_barrier_eV": "The Fermi level less the substrate's valence edge.", "work_of_separation_J_per_m2": "The energy to part the interface into two relaxed slabs, with the film still strained.", "shortest_distance_across_A": "The shortest distance between an atom of the substrate and one of the film.", "interface_dipole_eV": "How far joining raises the film's levels against the substrate's, from where a common vacuum level puts them."}, "search": ["the learned potential PET-MAD, with D3's dispersion, relaxed 32 placings of 2 pairs of endings, and has a work of separation of 1.76 J/m² for this one", "SrMg₂As₂ ends, before relaxing and in one cell of its face, in Mg, SrAs at 0.9 Å, As at 1.2 Å, Mg at 2.0 Å", "Nb₄O₅ ends, before relaxing and in one cell of its face, in Nb, O₄ at 0.8 Å, Nb₂ at 1.1 Å, Nb at 1.6 Å (the cut goes through a plane of Nb₂, and leaves it partly filled, with Nb)"], "other_endings": ["in the same DFT with Nb₄O₅ ending in O, Nb at 0.4 Å, Nb₂ at 0.8 Å, O₄ at 1.1 Å (the cut goes through a plane of O₂, and leaves it partly filled, with O), which ranks 0.22 J/m² behind: electron barrier 0.78 eV, hole barrier 1.08 eV, dipole +0.65 eV and work of separation 1.31 J/m², with a bare work function of 3.59 eV for Nb₄O₅ and O–Mg nearest across (its joined cell's furthest atom, of Mg, moved 1.67 Å; less sure, for a rearranged joined cell and the start of a reaction or of mixing)"], "bonding": "shortest distance across 1.97 Å (O–Mg, the film's atom first); contacts within 1.17 times their covalent radii and 0.7 Å of both atoms' shortest: O–Mg 4.6 per nm² at 1.97–2.13 Å, O–Sr 3.6 per nm² at 2.52–2.55 Å, Nb–As 5.5 per nm² at 2.64–2.95 Å, Nb–Mg 1.8 per nm² at 2.73 Å", "structure": {"cell_A": [[-6.603, -8.314, 0.0], [6.603, -8.314, 0.0], [0.0, 0.0, 44.8]], "symbols": "Mg As Sr As Mg Mg As Sr As Mg Mg As Sr As Mg Mg As Sr As Mg Mg As Sr As Mg Mg As Sr As Mg Mg As Sr As Mg Mg As Sr As Mg Mg As Sr As Mg Mg As Sr As Mg Mg As Sr As Mg Mg As Sr As Mg Mg As Sr As Mg Mg As Sr As Mg Mg As Sr As Mg Mg As Sr As Mg Mg As Sr As Mg Mg As Sr As Mg Nb O O O O Nb Nb Nb O O Nb Nb Nb O O O O Nb Nb O O O O Nb Nb Nb O O Nb Nb Nb O O O O Nb Nb O O O O Nb Nb Nb O O Nb Nb Nb O O O O Nb Nb O O O O Nb Nb Nb O O Nb Nb Nb O O O O Nb Nb O O O O Nb Nb Nb O O Nb Nb Nb O O O O Nb Nb O O O O Nb Nb Nb O O Nb Nb Nb O O O O Nb", "substrate_atoms": 90, "positions_from_the_learned_potential_A": [[-0.0, -4.02, 7.08], [4.4, -11.03, 7.49], [-0.0, -0.38, 7.76], [-0.0, -6.45, 7.99], [-2.2, -5.21, 8.83], [4.4, -10.62, 10.14], [-0.0, -0.98, 10.89], [-0.0, -6.99, 11.16], [-2.2, -4.69, 11.43], [0.0, -3.39, 12.15], [-0.0, -0.53, 13.54], [0.0, -7.55, 14.3], [-2.2, -5.24, 14.54], [-0.0, -2.94, 14.78], [4.4, -9.95, 15.54], [-0.0, -7.1, 16.93], [-2.2, -5.8, 17.69], [-0.0, -3.5, 17.93], [4.4, -9.5, 18.17], [-2.2, -8.21, 18.93], [-2.2, -5.35, 20.31], [0.0, -4.07, 21.03], [4.45, -10.03, 21.25], [-2.21, -7.73, 21.59], [0.03, -6.49, 22.33], [0.17, -3.59, 23.57], [4.47, -10.56, 24.35], [-2.21, -8.35, 24.75], [-0.03, -5.9, 24.93], [-2.33, -4.75, 25.07], [-2.2, -12.34, 7.08], [-4.4, -11.03, 7.49], [-2.2, -8.7, 7.76], [4.4, -6.45, 7.99], [2.2, -5.21, 8.83], [-4.4, -10.62, 10.14], [-2.2, -9.3, 10.89], [4.4, -6.99, 11.16], [2.2, -4.69, 11.43], [-2.2, -11.7, 12.15], [-2.2, -8.85, 13.54], [4.4, -7.55, 14.3], [2.2, -5.24, 14.54], [-2.2, -11.25, 14.78], [-4.4, -9.95, 15.54], [4.4, -7.1, 16.93], [2.2, -5.8, 17.69], [-2.2, -11.81, 17.93], [-4.4, -9.5, 18.17], [2.2, -8.21, 18.93], [2.2, -5.35, 20.31], [-2.2, -12.38, 21.03], [-4.4, -10.03, 21.26], [2.2, -7.8, 21.61], [4.37, -6.49, 22.33], [-2.37, -11.91, 23.57], [-4.4, -10.49, 24.4], [2.21, -8.23, 25.12], [4.43, -5.9, 24.93], [2.21, -4.13, 26.06], [2.2, -12.34, 7.08], [-0.0, -11.03, 7.49], [2.2, -8.7, 7.76], [-4.4, -6.45, 7.99], [-0.0, -13.53, 8.83], [-0.0, -10.62, 10.14], [2.2, -9.3, 10.89], [-4.4, -6.99, 11.16], [-0.0, -13.0, 11.43], [2.2, -11.7, 12.15], [2.2, -8.85, 13.54], [-4.4, -7.55, 14.3], [-0.0, -13.56, 14.54], [2.2, -11.25, 14.78], [0.0, -9.95, 15.54], [-4.4, -7.1, 16.93], [0.0, -14.12, 17.69], [2.2, -11.81, 17.93], [-0.0, -9.5, 18.17], [0.0, -16.52, 18.93], [-0.0, -13.67, 20.31], [2.2, -12.37, 21.08], [-0.05, -10.03, 21.25], [0.01, -16.05, 21.59], [-4.4, -6.46, 22.31], [2.2, -11.6, 23.53], [-0.07, -10.57, 24.34], [0.01, -0.04, 24.76], [-4.4, -6.13, 25.13], [0.13, -13.07, 25.07], [2.21, -11.82, 37.72], [3.78, -10.82, 37.31], [-2.63, -6.8, 37.23], [0.44, -15.11, 37.23], [0.64, -10.82, 37.31], [0.19, -8.76, 36.73], [4.22, -8.76, 36.73], [-4.4, -5.96, 36.51], [-1.09, -12.48, 35.94], [2.21, -8.51, 36.34], [-1.1, -14.6, 35.87], [0.74, -11.81, 35.39], [3.67, -11.81, 35.39], [4.1, -9.84, 34.95], [-3.02, -5.63, 35.03], [0.83, -13.94, 35.03], [0.32, -9.85, 34.94], [-1.09, -8.49, 34.18], [2.21, -9.28, 34.15], [-2.99, -7.94, 33.37], [-2.52, -3.83, 33.36], [0.33, -12.14, 33.36], [-5.8, -7.94, 33.37], [0.27, -14.26, 33.05], [-2.46, -5.95, 33.05], [2.21, -11.47, 32.6], [-1.09, -9.53, 32.26], [2.21, -13.66, 32.23], [-1.09, -11.71, 31.91], [0.85, -8.93, 31.46], [3.57, -8.93, 31.46], [-2.52, -6.91, 31.13], [3.62, -11.06, 31.12], [0.79, -11.05, 31.12], [0.33, -15.23, 31.13], [-1.09, -13.93, 30.35], [-4.39, -6.37, 30.25], [-2.97, -5.06, 29.47], [4.09, -9.27, 29.47], [0.33, -9.27, 29.47], [0.79, -13.37, 29.47], [0.35, -11.41, 29.1], [4.08, -11.4, 29.09], [2.21, -8.6, 28.65], [-1.04, -14.97, 28.44], [2.21, -10.8, 28.51], [-1.08, -8.98, 28.07], [0.83, -14.5, 27.66], [-3.01, -6.19, 27.66], [-2.49, -4.12, 27.14], [3.7, -8.17, 27.19], [0.72, -8.16, 27.19], [0.3, -12.44, 27.14], [-1.21, -11.28, 26.71], [2.21, -3.5, 37.72], [-2.83, -10.82, 37.31], [3.97, -6.8, 37.23], [0.44, -6.8, 37.23], [0.64, -2.5, 37.31], [0.19, -0.44, 36.73], [-2.38, -8.76, 36.73], [2.21, -5.96, 36.51], [-1.09, -4.17, 35.94], [-4.39, -8.51, 36.34], [-1.1, -6.29, 35.87], [0.74, -3.5, 35.39], [-2.93, -11.81, 35.39], [-2.51, -9.84, 34.95], [3.58, -5.63, 35.03], [0.83, -5.63, 35.03], [0.32, -1.53, 34.94], [5.51, -8.49, 34.18], [-4.39, -9.28, 34.15], [3.61, -7.94, 33.37], [-2.52, -12.14, 33.36], [0.33, -3.83, 33.36], [0.8, -7.94, 33.37], [0.27, -5.95, 33.05], [4.14, -5.95, 33.05], [2.21, -3.15, 32.6], [5.51, -9.53, 32.26], [2.21, -5.34, 32.23], [-1.1, -3.4, 31.91], [-5.74, -8.9, 31.46], [-3.04, -8.9, 31.46], [4.1, -6.93, 31.14], [-2.97, -11.03, 31.17], [0.78, -2.71, 31.17], [0.32, -6.93, 31.14], [-1.09, -5.61, 30.35], [2.21, -6.4, 30.3], [3.63, -5.09, 29.5], [-2.5, -9.22, 29.48], [0.31, -0.9, 29.48], [0.79, -5.08, 29.5], [0.37, -3.06, 29.19], [-2.55, -11.37, 29.18], [-4.39, -8.58, 28.61], [-1.14, -6.65, 28.45], [-4.39, -10.69, 28.65], [5.51, -8.98, 28.06], [0.86, -6.16, 27.66], [3.56, -6.16, 27.66], [-2.79, -12.27, 27.29], [-2.85, -8.14, 27.16], [-5.94, -8.13, 27.17], [0.61, -3.96, 27.29], [-0.96, -2.97, 26.71]], "relaxed_positions_A": [[-0.0, -4.02, 7.08], [4.4, -11.03, 7.49], [-0.0, -0.38, 7.76], [-0.0, -6.45, 7.99], [-2.2, -5.21, 8.83], [4.4, -10.62, 10.14], [-0.0, -0.98, 10.89], [-0.0, -6.99, 11.16], [-2.2, -4.69, 11.43], [0.0, -3.39, 12.15], [0.0, -0.53, 13.54], [0.0, -7.55, 14.3], [-2.2, -5.24, 14.54], [0.0, -2.94, 14.78], [4.4, -9.95, 15.54], [0.0, -7.1, 16.93], [-2.2, -5.8, 17.69], [0.0, -3.5, 17.93], [4.4, -9.5, 18.17], [-2.2, -8.21, 18.93], [-2.2, -5.35, 20.31], [0.01, -4.07, 21.06], [4.44, -10.04, 21.27], [-2.21, -7.74, 21.56], [0.04, -6.52, 22.33], [0.24, -3.69, 23.67], [4.49, -10.59, 24.33], [-2.22, -8.32, 24.73], [-0.01, -6.02, 24.91], [-2.24, -4.79, 25.16], [-2.2, -12.34, 7.08], [-4.4, -11.03, 7.49], [-2.2, -8.7, 7.76], [4.4, -6.45, 7.99], [2.2, -5.21, 8.83], [-4.4, -10.62, 10.14], [-2.2, -9.3, 10.89], [4.4, -6.99, 11.16], [2.2, -4.69, 11.43], [-2.2, -11.7, 12.15], [-2.2, -8.85, 13.54], [4.4, -7.55, 14.3], [2.2, -5.24, 14.54], [-2.2, -11.25, 14.78], [-4.4, -9.95, 15.54], [4.4, -7.1, 16.93], [2.2, -5.8, 17.69], [-2.2, -11.81, 17.93], [-4.4, -9.5, 18.17], [2.2, -8.21, 18.93], [2.2, -5.35, 20.31], [-2.21, -12.38, 21.06], [-4.4, -10.05, 21.29], [2.2, -7.81, 21.56], [4.37, -6.52, 22.33], [-2.44, -12.0, 23.67], [-4.4, -10.46, 24.42], [2.2, -8.28, 25.18], [4.42, -6.02, 24.91], [2.21, -3.34, 26.7], [2.2, -12.34, 7.08], [-0.0, -11.03, 7.49], [2.2, -8.7, 7.76], [-4.4, -6.45, 7.99], [-0.0, -13.53, 8.83], [-0.0, -10.62, 10.14], [2.2, -9.3, 10.89], [-4.4, -6.99, 11.16], [-0.0, -13.0, 11.43], [2.2, -11.7, 12.15], [2.2, -8.85, 13.54], [-4.4, -7.55, 14.3], [0.0, -13.56, 14.54], [2.2, -11.25, 14.78], [0.0, -9.95, 15.54], [-4.4, -7.1, 16.93], [0.0, -14.12, 17.69], [2.2, -11.81, 17.93], [0.0, -9.5, 18.17], [0.0, -16.52, 18.93], [0.0, -13.67, 20.31], [2.2, -12.37, 21.1], [-0.03, -10.04, 21.27], [0.01, -16.05, 21.56], [-4.4, -6.47, 22.31], [2.2, -11.72, 23.63], [-0.08, -10.59, 24.33], [0.02, -0.0, 24.73], [-4.4, -6.07, 25.12], [0.04, -13.11, 25.16], [2.21, -11.76, 37.76], [3.77, -10.76, 37.35], [-2.63, -6.74, 37.27], [0.44, -15.06, 37.27], [0.64, -10.76, 37.35], [0.19, -8.7, 36.77], [4.22, -8.7, 36.77], [-4.4, -5.9, 36.55], [-1.09, -12.43, 35.98], [2.21, -8.46, 36.38], [-1.1, -14.55, 35.91], [0.74, -11.75, 35.43], [3.67, -11.75, 35.43], [4.09, -9.79, 34.99], [-3.02, -5.57, 35.07], [0.83, -13.88, 35.07], [0.32, -9.79, 34.98], [-1.09, -8.43, 34.22], [2.21, -9.22, 34.19], [-2.99, -7.89, 33.41], [-2.52, -3.77, 33.4], [0.33, -12.09, 33.4], [-5.8, -7.89, 33.41], [0.27, -14.21, 33.09], [-2.46, -5.89, 33.09], [2.21, -11.41, 32.64], [-1.1, -9.47, 32.3], [2.21, -13.6, 32.27], [-1.1, -11.66, 31.94], [0.85, -8.87, 31.5], [3.56, -8.87, 31.5], [-2.52, -6.87, 31.16], [3.62, -11.02, 31.18], [0.79, -11.02, 31.18], [0.33, -15.18, 31.16], [-1.11, -13.89, 30.37], [-4.4, -6.34, 30.32], [-2.97, -5.04, 29.53], [4.1, -9.23, 29.54], [0.32, -9.23, 29.54], [0.78, -13.35, 29.53], [0.35, -11.39, 29.18], [4.06, -11.39, 29.18], [2.21, -8.54, 28.7], [-1.05, -14.96, 28.5], [2.21, -10.73, 28.58], [-1.05, -8.91, 28.12], [0.84, -14.48, 27.73], [-3.04, -6.17, 27.73], [-2.53, -4.14, 27.16], [3.69, -8.13, 27.25], [0.72, -8.13, 27.25], [0.34, -12.46, 27.16], [-1.08, -11.16, 26.71], [2.21, -3.44, 37.76], [-2.83, -10.76, 37.35], [3.97, -6.74, 37.27], [0.44, -6.74, 37.27], [0.64, -2.44, 37.35], [0.19, -0.39, 36.77], [-2.38, -8.7, 36.77], [2.21, -5.9, 36.55], [-1.09, -4.11, 35.98], [-4.4, -8.46, 36.38], [-1.1, -6.23, 35.91], [0.74, -3.44, 35.43], [-2.93, -11.75, 35.43], [-2.51, -9.79, 34.99], [3.58, -5.57, 35.07], [0.83, -5.57, 35.07], [0.32, -1.47, 34.98], [5.51, -8.43, 34.22], [-4.4, -9.22, 34.19], [3.61, -7.89, 33.41], [-2.52, -12.08, 33.4], [0.33, -3.77, 33.4], [0.8, -7.89, 33.41], [0.27, -5.89, 33.09], [4.14, -5.89, 33.09], [2.21, -3.1, 32.64], [5.51, -9.47, 32.3], [2.21, -5.29, 32.27], [-1.09, -3.35, 31.94], [-5.74, -8.86, 31.48], [-3.05, -8.86, 31.48], [4.09, -6.88, 31.17], [-2.99, -11.0, 31.19], [0.8, -2.69, 31.19], [0.32, -6.88, 31.17], [-1.08, -5.58, 30.37], [2.21, -6.35, 30.3], [3.62, -5.05, 29.49], [-2.52, -9.21, 29.51], [0.33, -0.9, 29.51], [0.79, -5.05, 29.49], [0.3, -3.05, 29.22], [-2.49, -11.36, 29.22], [-4.4, -8.55, 28.6], [-1.14, -6.64, 28.5], [-4.4, -10.69, 28.41], [5.47, -8.91, 28.12], [0.86, -6.07, 27.6], [3.56, -6.07, 27.6], [-2.6, -12.28, 27.29], [-2.8, -8.14, 27.18], [-6.0, -8.14, 27.18], [0.41, -3.96, 27.29], [-1.11, -2.85, 26.71]], "largest_force_eV_per_A": 0.171}, "notes_on_the_results": {"warnings": ["The joined cell has rearranged, moving an atom of Mg in SrMg₂As₂ by 1.7 Å, and another search could end elsewhere.", "The crystals have begun to react or mix, and the values include that. These atoms have lost at least half of their shortest bonds to their own crystal, and are bonded to the other: 1 Mg of SrMg₂As₂ (from As to O)."]}, "run_times": ["structure search with the learned potential PET-MAD and D3 (198 atoms): 581 s on 16 vCPUs (AMD EPYC).", "r²SCAN+rVV10 potentials and edges of a bulk crystal in our DFT code (5 atoms): 5 s on 16 vCPUs (AMD EPYC).", "HSE06 band edges of a bulk crystal in our DFT code (5 atoms): 12 s on 16 vCPUs (AMD EPYC).", "r²SCAN+rVV10 relaxation of a slab in our DFT code, 5 runs (90 to 198 atoms): 66 to 1,860 s each on 16 vCPUs (Intel Xeon).", "r²SCAN+rVV10 single point of a slab in our DFT code, 2 runs (198 atoms): 347 to 477 s each on 60 vCPUs (AMD EPYC, Intel Xeon).", "r²SCAN+rVV10 single point of a slab in our DFT code, 3 runs (90 to 108 atoms): 190 to 346 s each on 16 vCPUs (Intel Xeon)."]}